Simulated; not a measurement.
{"property": "local vibrational modes of a defect", "host": "diamond", "formula": "C", "defect": "Ge on a site of C paired with N on a site of C", "symbol": "Ge_C–N_C", "charge": "-1", "space_group_of_the_host": "Fd-3m", "series": ["Local modes of N on a site of C paired with another defect, in diamond", "Local modes of Ge_C–N_C in diamond, by charge", "Local modes of Ge_C–N_C(-1) across hosts"], "method": "Every value is calculated by DFT, and not measured, in the plane-wave PAW program VASP 6.6.1, and is in the meta-GGA r²SCAN unless it's under another method's name. The cell has 96 sites, on the lattice of r²SCAN in our DFT code, with one mean-value k-point, a cutoff of 500 eV and the PAW files C_GW_new, Ge_d and N_GW_new. Its charge has a uniform background, and its forces no correction for that. Each run began with a rough one in PBEsol, from neutral atoms, whose mismatch in charge can set off a BRMIX warning there. The form and spin that it starts from were the lowest at this charge in HSE06, in a search of many sites, shapes and spins in our DFT code, on an earlier build, in which this charge is stable for some Fermi levels. That leaves out states whose carrier spreads into the host's bands. Such a search misses a lower form in about 4% of cases. r²SCAN relaxed that start, and moved the light atom (N#1) by ±0.02 Å along three axes. The other force constants began as the perfect supercell's in r²SCAN, with guessed springs for new bonds. Those that a local mode needs were then calculated, by further moves along it, until at least 95% of it lay along calculated moves. That analysis is by our own code. To compare methods, the screened hybrid HSE06 and the GGAs PBEsol and RPBE were each set to relax the defect in that cell, and to move it there along the highest of those modes, up to three (only the highest of a degenerate set), allowing for a small change in their shape. All keep that one lattice. Each method's own would change its values. There is no dispersion term, spin–orbit coupling, temperature or zero-point expansion of the lattice.", "lab_check": "For modes of heavier atoms, r²SCAN passed a check against 45 measured lines in semiconductors, with none in an oxide. It found no mode for one. Its harmonic values of the rest were 2.0% off on average and 9% at worst, and its changes between defects in one host were 8% off, with the right sign in 269 of the 270 that were over 3%. HSE06 was about 2% off, and PBEsol and RPBE 3 to 4% too low. Over both H and heavier atoms, 45 isotope shifts were 4.6% off. Most of the measured lines were read in abstracts, reviews and tables, and no mode in a gap of the host's bands was among them.", "known_error": "In 95 defects in oxides, nitrides and other crystals with wide gaps, a cell of about twice this size changed local modes by 0.5% on average and 2.6% at most, but for one that relaxed otherwise. A 2×2×2 k-mesh changed those of about 120 defects by 0.2% on average and 3% at most. Harder PAW files at 950 eV changed 115 defects' modes by 0.5% on average and 7% at most. Moving every atom changed three defects' by at most 0.2%. A mode near a band's edge can count as local in one cell and not in another, and one can be missed if it's weakly localised, above all in a gap, or if it lies mostly on a displaced neighbour. Under 1,000 cm⁻¹ HSE06's values, which come from its forces, are now and then rough. ", "definitions": "A local mode here lies outside the perfect crystal's phonon bands (over 1% above their top, or in a gap and 2.5% clear of them), and has at least 30% of its kinetic energy on the light atoms and their neighbours. The defect's other atoms may have modes of their own, which are given apart, and only where they were calculated and lie over 2% above the bands. The point group is that of the atoms within about 3 Å of the defect, to 0.05 Å. Modes that it makes degenerate are given as one, at their mean, since the cell's shape and its k-points can split them, and can lower the point group too. Wavenumbers are harmonic unless they're called anharmonic, and are for each element's commonest isotope. Whether a mode shows in infrared absorption or Raman scattering isn't calculated. A light atom's force constants and own wavenumbers are with every other atom held, along its three principal axes, and aren't lines of a spectrum. Its quartiles are those of the wavenumbers among which its kinetic energy along that axis is shared once all atoms move. Inside the host's bands these are rough, since they rest mostly on the perfect crystal's force constants, and are no sharp lines. A small v is a vacancy.", "structure_in_r²SCAN": {"shape": "One Ge lies on a 4-fold site of C, with 1 N at 1.70 Å and 3 C at 1.77 to 1.84 Å. One N lies 0.51 Å from a 4-fold site of C, with 2 C at 1.37 Å and 1 Ge at 1.70 Å. Those two atoms are 1.70 Å apart.", "point_group": "Cs", "atoms_Å": {"N#1": "0.000 0.000 0.000", "C#2": "0.925 -0.552 -0.852", "C#3": "-0.852 -0.541 0.933", "Ge#4": "-0.721 1.364 -0.720"}, "largest_force_left_eV/Å": 0.01}, "electrons_in_r²SCAN": {"net_spin_μB": 0, "least_gap_within_one_spin_at_the_k_point_eV": 1.88, "energies_of_other_net_spins_above_it_unrelaxed_eV": {"2 μB": 1.88}}, "top_of_the_host's_phonon_bands_in_r²SCAN": "1349 cm⁻¹, from the force constants of a perfect cell of 216 sites.", "local_modes": [{"r²SCAN_wavenumber_cm⁻¹": 1455, "degeneracy": 1, "lies": "8% above the host's phonon bands", "shares_of_its_kinetic_energy": {"N#1": 0.5, "C#2": 0.24, "C#3": 0.22}, "moves_for_a_longest_of_1": {"N#1": "-0.71 0.03 0.70", "C#2": "0.47 -0.41 -0.43", "C#3": "0.43 0.35 -0.45"}, "changes_of_bonds_with_those_moves": {"N#1–C#2": 1.67, "N#1–C#3": -1.62}, "direction_of_N#1's_move": "2° from a ⟨110⟩ direction", "isotopes_in_r²SCAN": [{"change": "¹⁵N in place of ¹⁴N at N#1", "wavenumber_cm⁻¹": 1431, "shift_cm⁻¹": -23.7}], "by_method_cm⁻¹": {"r²SCAN": 1455, "HSE06": 1491, "PBEsol": 1450, "RPBE": 1450}, "methods'_range_as_%_of_their_mean": 2.8}], "light_atoms_in_r²SCAN": [{"atom": "N#1", "neighbours_Å": {"C#2": 1.374, "C#3": 1.375, "Ge#4": 1.702}, "principal_axes": [{"axis": "0.72 -0.04 -0.70", "force_constant_eV/Å²": 68.2, "own_wavenumber_cm⁻¹": 1151, "quartiles_cm⁻¹": [640, 1330, 1450]}, {"axis": "0.25 -0.92 0.31", "force_constant_eV/Å²": 61.3, "own_wavenumber_cm⁻¹": 1091, "quartiles_cm⁻¹": [930, 1130, 1300]}, {"axis": "0.65 0.39 0.65", "force_constant_eV/Å²": 18.2, "own_wavenumber_cm⁻¹": 594, "quartiles_cm⁻¹": [440, 440, 620]}]}], "bonds_by_method_Å": {"mean from N#1 to C#2 and C#3": {"r²SCAN": 1.374, "HSE06": 1.374, "PBEsol": 1.377, "RPBE": 1.378}}, "host_crystal": {"primitive_cell_Å": ["0.0000 1.7799 -1.7799", "-1.7799 -1.7799 0.0000", "0.0000 1.7799 1.7799"], "supercell_matrices": {"96 sites": [[2, 4, 4], [0, 4, 1], [-2, 0, 3]]}}, "run_times": ["r²SCAN relaxation, force constants and local modes, in VASP, in the small cell (96 atoms): 1,018 s on 16 vCPUs (AMD EPYC).", "HSE06 relaxation and displacements, in VASP, in the small cell (96 atoms): 908 s on 16 vCPUs (Intel Xeon).", "PBEsol relaxation and displacements, in VASP, in the small cell (96 atoms): 299 s on 16 vCPUs (AMD EPYC).", "RPBE relaxation and displacements, in VASP, in the small cell (96 atoms): 226 s on 16 vCPUs (Intel Xeon).", "r²SCAN single point at another spin, in VASP, in the small cell (96 atoms): 153 s on 16 vCPUs (AMD EPYC)."]}